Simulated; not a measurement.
{"property": "cleavage", "host": "Ta3N5", "host_structure": "anosovite-type", "plane": "(0 1 0)", "series": ["The cleavage of anosovite-type Ta3N5", "The cleavage of anosovite-type crystals on (0 1 0)"], "definition": "The work of separation is the energy to part the crystal at a cut, per unit area, and so is the sum of the two new faces' energies. The rigid one moves the two sides apart with no atom relaxed, and the traction is its slope with the opening. The cut is the one with the lowest relaxed work that was found in the plane's own cell, and the lowest work also counts any wider cell that was searched. Griffith's toughness is the stress intensity at which a sharp mode-I crack on this plane releases the lowest work, by anisotropic elasticity in plane strain. It is given as a range over the directions of the crack's front. It leaves out lattice trapping and plastic flow, so a ductile metal's real toughness is far higher. The z axis is the plane's normal, so a slab's upper face is (0 1 0).", "method": "r²SCAN in VASP 6.6.1 (a patched build), on 48 atoms that are 15.4 Å thick, in a cell of 3.87 × 10.30 Å, with about 12.5 Å of vacuum once they're apart. The learned potential PET-MAD ranked 21 cuts of the plane's own cell, and searched the lowest for other forms, in 134 relaxations from shakes and bursts of heat. It searched 3 doubled cells likewise, for reconstructions and stepped cuts, in 2874 more. r²SCAN then relaxed the starts that are listed, and every value and structure here is DFT's. No atom was added or removed, and a reconstruction of a longer period would be missed. Forms in which N or O pairs as in a molecule were left out, where there was any other. Proposed forms in which a layer peels off were left out, since in a metastable crystal they begin another phase. So were clean faces on which the search's heat or hard shakes had put an atom on another element's site, or sunk one metal below another, which takes diffusion. The slab's middle, with 12 of its atoms, was held as in the crystal. The rest was relaxed on 6 k-points, and the energy is on 12 k-points, with Gaussian smearing of 0.07 eV and, where its faces differ, a dipole correction. A relaxation had that only if the slab has a gap and its two vacuum levels differ by over 1 eV. The closed cell has the same points in the plane, and its cut was opened by lengthening its third vector. All values are from plane waves to 600 eV and the PAW datasets Ta_sv_GW and N_GW_new. Stresses were corrected for the basis's Pulay stress. Moments, parallel on each face, were tried on the atoms that lose bonds, in the rigid cut and in any low slab with a gap under 0.6 eV. A magnetic state is given if it's over 4 meV lower, so where moments are just setting in, a traction can be too high by a few per cent of the peak. PBEsol and r²SCAN+rVV10 repeated the key energies, and the traction at r²SCAN's peak, as single points on its structures, strained to their own lattices, but for r²SCAN+rVV10, which is on r²SCAN's. HSE06 repeated the relaxed work on the unstrained structures and 6 k-points, with r²SCAN's change to the finer mesh added. The other functionals had the starting moments of r²SCAN's magnetic states, and tried no others. Bader's charges are from critic2. Neighbours are listed out to 2.43 Å, or to 1.22 times the nearest one's distance if that is more, and gaps are those on the k-mesh. There is no spin–orbit coupling, zero-point motion or temperature.", "known_errors": "On the cases calculated so far, the main method missed its check against published measurements, most of them taken from abstracts or at second hand: Griffith's toughness was off by 31% (0.18 MPa√m) at the median of 37 measured planes of brittle crystals, and too low in 25, and the order was right in 92% of the pairs whose measurements differ by over 30%. The plane of lowest toughness was one that is seen to cleave most readily in 36 of 47 crystals. In a sample of planes, a finer k-mesh or a thicker slab moved the work by under 1%, but by 3% where a face reconstructs deeply. Single points in a second code, our DFT code, on the same structures gave most works within 2%, and all within about 4%. With dispersion a slab still attracts its images: twice the vacuum raised such functionals' works by up to 0.013 J/m², which is 3% of a layered crystal's. A harder search of the wider cells was then added wherever a wider form competes, except in metallic elements, but such a plane may have a still lower one. The traction is that of the cut of the lowest rigid work, and on the learned potential another cut's peak is over 10% lower in 4% of planes.", "doubts": ["Some of these results are doubtful; see the notes after them."], "rigid_work_of_separation_J_per_m2": {"r2SCAN": 6.17, "PBEsol": 5.78, "r2SCAN+rVV10": 6.57}, "relaxed_work_of_separation_J_per_m2": {"r2SCAN": 3.39, "PBEsol": 3.27, "r2SCAN+rVV10": 3.82, "HSE06": 3.19}, "agreement_on_the_lowest_work": "The methods span 0.63 J/m², or 18% of their mean size.", "peak_traction_GPa": {"r2SCAN": 47.9, "PBEsol": 46.2, "r2SCAN+rVV10": 49.1}, "agreement_on_the_traction": "The methods span 2.9 GPa, or 6% of their mean size.", "opening_at_the_peak_r2SCAN_ang": 0.45, "Griffith_toughness_r2SCAN_MPa_sqrt_m": [0.94, 1.12], "stiffness_along_the_normal_r2SCAN_GPa": 433, "cut": {"bonds_broken_in_the_cell": "4 Ta–N of 1.95 Å", "outermost_atoms": "2 N on both faces", "gap_between_its_atomic_planes_ang": 0.96, "bonds_broken_per_nm2": 10.0, "rigid_work_per_broken_bond_r2SCAN_eV": 3.84}, "perfect_crystal_r2SCAN": {"space_group": "Cmcm (63)", "conventional_cell_to_which_the_indices_refer": {"a_ang": 3.874, "b_ang": 10.262, "c_ang": 10.296}, "gap_eV": 1.63, "atoms": [{"element": "N", "neighbours_ang": "1 Ta at 1.949, 2 Ta at 2.044", "bader_charge_e": -1.52}, {"element": "Ta", "neighbours_ang": "1 N at 1.949, 3 N at 2.037, 1 N at 2.226, 1 N at 2.259", "bader_charge_e": 2.63}, {"element": "N", "neighbours_ang": "2 Ta at 2.034, 1 Ta at 2.142, 1 Ta at 2.259", "bader_charge_e": -1.63}, {"element": "Ta", "neighbours_ang": "4 N at 2.049, 2 N at 2.142", "bader_charge_e": 2.66}, {"element": "N", "neighbours_ang": "2 Ta at 2.053, 2 Ta at 2.226", "bader_charge_e": -1.64}]}, "rigid_opening_r2SCAN": {"columns": ["opening_ang", "energy_J_per_m2", "traction_GPa", "gap_eV"], "rows": ["0 | 0.0 | 0.02 | 1.7", "0.15 | 0.276 | 32.5 | 1.54", "0.3 | 0.876 | 45.3 | 1.38", "0.45 | 1.584 | 47.9 | 1.25", "0.6 | 2.288 | 45.4 | 1.18", "0.8 | 3.132 | 38.7 | 1.14", "1.05 | 3.982 | 29.3 | 1.09", "1.4 | 4.803 | 18.3 | 1.0", "1.9 | 5.448 | 8.72 | 0.88", "2.6 | 5.835 | 3.37 | 0.81", "3.6 | 6.032 | 1.14 | 0.69", "apart | 6.169 | – | 0.52"]}, "starts_on_the_coarser_mesh_r2SCAN": [{"start": "the rigid cut", "work_J_per_m2": 3.39, "ended": "as the one given"}, {"start": "the rigid cut", "cut": {"bonds_broken_in_the_cell": "2 Ta–N of 1.95 Å, 2 Ta–N of 2.04 Å, 2 Ta–N of 2.05 Å", "outermost_atoms": "1 N on both faces", "shape": "the sides interlock by 0.96 Å"}, "work_J_per_m2": 3.75}, {"start": "the rigid cut", "cut": {"bonds_broken_in_the_cell": "2 Ta–N of 1.95 Å, 2 Ta–N of 2.04 Å, 2 Ta–N of 2.05 Å", "outermost_atoms": "1 N on both faces", "shape": "the sides interlock by 0.96 Å"}, "work_J_per_m2": 3.75}, {"start": "the potential's lowest", "cut": {"bonds_broken_in_the_cell": "2 Ta–N of 1.95 Å, 2 Ta–N of 2.04 Å, 2 Ta–N of 2.05 Å", "outermost_atoms": "1 N on both faces", "shape": "the sides interlock by 0.96 Å"}, "work_J_per_m2": 3.75}, {"start": "a shake of the best", "work_J_per_m2": 3.39}], "relaxed_slab_r2SCAN": {"slab_gap_eV": 1.32, "ionisation_energy_of_the_highest_filled_level_which_may_be_a_surface_state_eV": 6.35, "outermost_atoms_of_either_face": [{"element": "N", "depth_ang": 0.0, "moved_outwards_ang": 0.0, "moved_sideways_ang": 0.15, "neighbours_ang": "1 Ta at 1.862, 1 Ta at 1.915", "bader_charge_e": -1.33}, {"element": "Ta", "depth_ang": 1.12, "moved_outwards_ang": -0.23, "moved_sideways_ang": 0.2, "neighbours_ang": "1 N at 1.862, 1 N at 1.963, 2 N at 2.003, 1 N at 2.305", "bader_charge_e": 2.48}, {"element": "Ta", "depth_ang": 1.19, "moved_outwards_ang": 0.35, "moved_sideways_ang": 0.0, "neighbours_ang": "2 N at 1.915, 2 N at 2.145, 2 N at 2.418", "bader_charge_e": 2.52}, {"element": "N", "depth_ang": 1.48, "moved_outwards_ang": 0.01, "moved_sideways_ang": 0.02, "neighbours_ang": "2 Ta at 2.003, 1 Ta at 2.119, 1 Ta at 2.342", "bader_charge_e": -1.64}, {"element": "N", "depth_ang": 1.93, "moved_outwards_ang": 0.02, "moved_sideways_ang": 0.0, "neighbours_ang": "2 Ta at 2.051, 2 Ta at 2.305", "bader_charge_e": -1.66}], "structure": {"cell_ang": [[3.874, 0.0, 0.0], [0.0, 10.296, 0.0], [0.0, 0.0, 26.9]], "atoms_ang": ["N 1.937 1.072 6.247", "N 1.937 4.076 6.247", "Ta 1.937 5.565 7.364", "Ta 1.937 9.879 7.364", "N 0.000 5.926 7.725", "N 0.000 9.518 7.725", "Ta 1.937 2.574 7.435", "N 1.937 7.722 8.174", "N 0.000 2.574 8.357", "Ta 0.000 7.722 8.849", "N 1.937 0.708 8.973", "N 1.937 4.440 8.973", "Ta 0.000 0.685 9.554", "Ta 0.000 4.463 9.554", "N 0.000 6.337 10.411", "N 0.000 9.107 10.411", "N 3.874 1.246 11.388", "N 3.874 3.902 11.388", "Ta 3.874 5.765 12.269", "Ta 3.874 9.679 12.269", "N 1.937 5.910 12.870", "N 1.937 9.534 12.870", "Ta 3.874 2.574 12.917", "N 3.874 7.722 13.330", "N 1.937 2.574 13.598", "Ta 1.937 7.722 14.011", "N 3.874 0.762 14.058", "N 3.874 4.386 14.058", "Ta 1.937 0.617 14.660", "Ta 1.937 4.531 14.660", "N 1.937 6.394 15.541", "N 1.937 9.050 15.541", "N 5.811 1.189 16.517", "N 5.811 3.959 16.517", "Ta 5.811 5.833 17.374", "Ta 5.811 9.611 17.374", "N 3.874 5.856 17.955", "N 3.874 9.588 17.955", "Ta 5.811 2.574 18.079", "N 5.811 7.722 18.571", "N 3.874 2.574 18.754", "Ta 3.874 7.722 19.493", "N 5.811 0.778 19.203", "N 5.811 4.370 19.203", "Ta 3.874 0.417 19.564", "Ta 3.874 4.731 19.564", "N 3.874 6.220 20.682", "N 3.874 9.224 20.682"]}}, "notes_on_the_results": {"doubts": ["The clean slab's relaxation reaches its held middle, whose bonds changed by up to 1.0% and whose forces reach 0.6 eV/Å. So a thicker slab may give a lower work."]}, "run_times": ["r²SCAN relaxation of the crystal, in VASP (16 atoms): 877 s on 32 vCPUs (AMD EPYC).", "a search of cuts and their faces on the learned potential PET-MAD (48 atoms): 533 s on 16 vCPUs (AMD EPYC).", "r²SCAN relaxation of a slab, in VASP, 6 runs (48 atoms): 2,000 to 6,161 s each on 32 vCPUs (AMD EPYC, Intel Xeon).", "r²SCAN relaxation of a slab, from a shake, in VASP (48 atoms): 3,260 s on 32 vCPUs (AMD EPYC).", "r²SCAN single point of a slab, in VASP, 6 runs (48 atoms): 269 to 2,077 s each on 32 vCPUs (AMD EPYC, Intel Xeon).", "r²SCAN single point of the closed cell, in VASP, 2 runs (48 atoms): 167 to 243 s each on 32 vCPUs (AMD EPYC).", "r²SCAN single point of a partly opened cut, in VASP, 10 runs (48 atoms): 172 to 802 s each on 32 vCPUs (AMD EPYC, Intel Xeon).", "PBEsol relaxation of the crystal, in VASP (16 atoms): 207 s on 32 vCPUs (Intel Xeon).", "PBEsol single point of the closed cell, in VASP (48 atoms): 287 s on 32 vCPUs (AMD EPYC).", "PBEsol single point of a slab, in VASP, 2 runs (48 atoms): 510 to 654 s each on 32 vCPUs (AMD EPYC).", "PBEsol single point of a partly opened cut, in VASP (48 atoms): 247 s on 32 vCPUs (AMD EPYC).", "r²SCAN+rVV10 single point of the closed cell, in VASP (48 atoms): 185 s on 32 vCPUs (Intel Xeon).", "r²SCAN+rVV10 single point of a slab, in VASP, 2 runs (48 atoms): 516 to 986 s each on 32 vCPUs (Intel Xeon).", "r²SCAN+rVV10 single point of a partly opened cut, in VASP (48 atoms): 228 s on 32 vCPUs (Intel Xeon).", "HSE06 single point of the closed cell, in VASP (48 atoms): 6,910 s on 32 vCPUs (AMD EPYC).", "HSE06 single point of a slab, in VASP (48 atoms): 10,548 s on 32 vCPUs (AMD EPYC).", "a search of faces in a wider cell on the learned potential PET-MAD, 6 runs (96 atoms): 2,022 to 8,920 s each on 16 vCPUs (AMD EPYC, Intel Xeon).", "r²SCAN phonons and stiffness of the unstrained crystal, in VASP (32 atoms): 2,531 s on 32 vCPUs (AMD EPYC)."]}